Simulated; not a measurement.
{"reaction": "WCl5 + GeH3 → WCl4 + GeH3Cl", "what": "Abstraction in the gas: GeH3 takes Cl from W.", "about": "One reaction of two uncharged molecules in the gas. The first is a precursor for atomic layer or chemical vapour deposition, a fragment of one or the product of its earlier exchanges, and the other a co-reactant, etchant, by-product or radical that it may meet. Such reactions run where doses overlap, and are only analogues of those on a surface. The reaction was listed by rule, so the same pair may react faster in another way, and its molecules may never have been made. Each is taken as a monomer, though some, such as BH3 and many of Al's, dimerise. Formulas show which atoms are joined, and no multiple bonds.", "method": {"program": "PySCF 2.15.1, in Gaussian basis sets with density fitting. Elements beyond Kr have scalar-relativistic core potentials, and lighter ones no relativity.", "search": "The learned potential OrbMol-v2 searched each molecule's shapes, conformers and spins. It sought the path from random guesses with the bonds half made, and by drawing the free molecules together, and followed each saddle down on both sides. Isomers of one complex are taken to interconvert freely.", "structures": "The lowest few forms of each molecule and the lowest path's saddles were relaxed in ωB97X-D3(BJ), in def2-TZVP with def2-SVP on C and H. So were that path's intermediates, and the reactants' complex and the deepest one where the potential binds them by over 34 kJ/mol, in one whole spin. That functional also gave the harmonic vibrations (by finite differences), the dipoles, the Mayer bond orders and the Hirshfeld charges, whose free atoms are spherical, spin-restricted Hartree–Fock ones.", "energies": "Single points on those structures in def2-TZVPD, with no counterpoise correction. ωB97M-V is the main method, and each molecule has the spin that is lowest in it. Open shells are unrestricted, and so is a singlet saddle, pair's complex or molecule with a partly filled d shell, where ωB97X-D3(BJ) finds that lower. Those states were tested for stability only in that functional, from which the others start. The d⁰ molecules of Cr, Ru and Os were tested too, unless a doubt says otherwise, but are taken as open shells only where all four functionals prefer that by 8 kJ/mol or more, since exact exchange favours it. Other singlet molecules are restricted and untested. r²SCAN has no exact exchange, and usually puts barriers too low. Spin–orbit coupling is left out, but for the levels of free O, OH and halogen atoms, which are from separate first-order PBE0 runs in our DFT code.", "CCSD(T)": "On restricted Hartree–Fock orbitals with a frozen core, in def2-TZVPP, plus MP2's change on going to def2-QZVPP. It isn't extrapolated to a complete basis. Transition metals' outer s and p shells, and the d shells of Ga to Br and In to I, are correlated in these valence bases with no counterpoise correction, which overbinds their saddles and complexes (by up to 26 kJ/mol, or 39%, in a few tests in MP2).", "thermal_terms": "Ideal gases at 1 bar, of rigid rotors with unscaled harmonic vibrations, each in one conformer. The entropy of modes under about 100 cm⁻¹ is damped by Grimme's formula. All the methods share these terms.", "rates": "Transition-state theory from the free reactants over each saddle, with Eckart's tunnelling. That is in series with their meeting, as hard spheres 5 Å across, and with the products' parting, by detailed balance with such a meeting (or for a single product, with its falling apart at kT/h). They're forward rates, in the limit of high pressure, with any complex in a steady state. An error of 10 kJ/mol changes one eightfold at 300 °C. The shared entropies' error can be tenfold too, and isn't in the spread."}, "known_errors": ["Against measurements on small molecules, ωB97M-V missed three of our five marks. Its reaction enthalpies are off by 7 kJ/mol on average (8%) in 27 cases with no transition metal, which passed, and by 20 (24%) in 14 with one, which missed. Its 16 rates of abstraction are off threefold on average, which passed. Its 12 other rates are off twentyfold, and their changes between like cases by 106%, which missed. The worst are its only two of transition metals: Ti(NMe2)4 with NH3 is ten million times too slow, for no known reason, and Fe(CO)4 with H2, which changes spin, 20,000 times too fast. Its 20 activation energies are off by 7 kJ/mol (42%), which missed. In that order CCSD(T), which lacks that Ti case, is off by 6%, 16%, elevenfold, eightfold and 21%. Four more cases have no calculated rate. Nearly all the rates are of silanes and germanes, and none is of Mo, W, Ru, Rh or Ir, nor of an exchange between centres, a silylation, an addition to an oxo or a transfer of O.", "In 47 random cases with a rate, most of them small, a separate search from other random starts gave one over ten times higher in 1 (2%), by 300,000 times, and over ten times lower in 2.", "DFT refines only the potential's lowest saddle for a stage, unless that fails. "], "molecules": {"WCl5": {"spin": "doublet", "reacting_bonds": ["W–Cl 2.30 Å, order 1.10"], "charges_e": ["W +0.51"], "dipole_D": 0.77, "symmetry_number": 6}, "GeH3": {"spin": "doublet", "dipole_D": 0.02, "symmetry_number": 3}, "WCl4": {"spin": "triplet", "other_spins_over_it_kJ_mol": {"singlet, as one determinant that mixes spins (⟨S²⟩ is 1.00 in ωB97M-V), so the pure spin's gap can be twice this": {"ωB97M-V": 31.2, "PW6B95-D3(BJ)": 30.3, "PBE0-D3(BJ)": 33.1, "r²SCAN-D4": 39.4}}, "charges_e": ["W +0.48"], "dipole_D": 0.0, "symmetry_number": 12}, "GeH3Cl": {"spin": "singlet", "reacting_bonds": ["Ge–Cl 2.15 Å, order 1.01"], "charges_e": ["Ge +0.33"], "dipole_D": 2.04, "symmetry_number": 3}}, "reaction_enthalpy_at_298_K_kJ_mol": {"ωB97M-V": -161.9, "PW6B95-D3(BJ)": -148.3, "PBE0-D3(BJ)": -147.5, "r²SCAN-D4": -130.2, "CCSD(T)": -148.2, "range": "31.7 kJ/mol, 22% of their mean size", "signs": "agree"}, "of_which_zero_point_kJ_mol": 7.1, "reaction_entropy_at_298_K_J_mol_K": 7.6, "ωB97M-V_reaction_free_energy_at_1_bar_kJ_mol": {"100 °C": -164.5, "200 °C": -164.6, "300 °C": -164.6, "400 °C": -164.5}, "paths": [{"whole_spin": "triplet", "tries": 88, "path": "The lowest found. A lower one may exist.", "stages": [{"no_saddle_in_DFT": "On the potential the free reactants can fall together into the products' complex with no barrier. ωB97X-D3(BJ) single points at 16 places on that approach, from -2 to -224 kJ/mol over those molecules in their lowest spins, rise by 6 kJ/mol, so there may be a barrier of up to about that, but a search from their top found no saddle of this reaction."}], "lowest_complexes_found": [{"what": "the products' complex", "enthalpy_over_the_free_reactants_at_298_K_kJ_mol": {"ωB97M-V": -201.0, "PW6B95-D3(BJ)": -184.0, "PBE0-D3(BJ)": -181.9, "r²SCAN-D4": -159.4, "range": "41.6 kJ/mol, 23% of their mean size", "signs": "agree"}, "entropy_at_298_K_J_mol_K": -135.7, "parting": ["W–Cl 2.62 Å, order 0.36"], "forming": ["Ge–Cl 2.21 Å, order 0.82"], "charge_on_the_first_reactants_atoms_e": -0.25, "spin_on_them": 1.99}, {"what": "the reactants' complex", "enthalpy_over_the_free_reactants_at_298_K_kJ_mol": {"ωB97M-V": -17.4, "PW6B95-D3(BJ)": -25.6, "PBE0-D3(BJ)": -23.6, "r²SCAN-D4": -19.9, "range": "8.2 kJ/mol, 38% of their mean size", "signs": "agree"}, "entropy_at_298_K_J_mol_K": -149.0, "parting": ["W–Cl 2.33 Å, order 1.02"], "forming": ["Ge–Cl 3.28 Å, order 0.06"], "other_bonds_between_the_two": ["W–Ge 3.19 Å, order 0.24", "W–H 2.01 Å, order 0.27"], "charge_on_the_first_reactants_atoms_e": -0.16, "spin_on_them": 1.11}]}], "rates": {"no_saddle": "The methods enter only by the reaction's free energy, so their agreement says nothing of the rate's error.", "°C": [100, 200, 300, 400], "log10_rate_constant_cm3_per_molecule_and_s": {"hard spheres": [-9.6, -9.5, -9.5, -9.4]}, "ωB97M-V_log10_chance_per_collision": [0.0, 0.0, 0.0, 0.0], "ωB97M-V_limited_at_300_°C_by": "the reactants' meeting, so this is only a ceiling, and the need to line up can make the real rate far lower"}, "doubts": ["An open 5d shell has strong spin–orbit coupling, which is left out, and can move these energies by tens of kJ/mol."], "notes_on_the_results": {"doubts": ["A stage of the triplet path has no saddle in DFT, and its rate takes that stage to be no bottleneck."]}, "run_times": ["search over shapes, conformers and spins, with the learned potential OrbMol-v2, 4 runs (4 to 6 atoms): 11 to 28 s each on 4 vCPUs (AMD EPYC, Intel Xeon).", "ωB97X-D3(BJ) relaxations and vibrations, and single points in four functionals, in PySCF, 2 runs (5 to 6 atoms): 1,690 to 1,793 s each on 16 vCPUs (AMD EPYC).", "ωB97X-D3(BJ) relaxations and vibrations, and single points in four functionals, in PySCF, 2 runs (4 to 5 atoms): 32 to 82 s each on 4 vCPUs (AMD EPYC).", "search for a reaction's path, with the learned potential OrbMol-v2 (10 atoms): 98 s on 16 vCPUs (Intel Xeon).", "ωB97X-D3(BJ) single points along a path, and a saddle search from its top, in PySCF (10 atoms): 18,508 s on 8 vCPUs (Intel Xeon).", "ωB97X-D3(BJ) relaxation of a complex, its vibrations, and single points in four functionals, in PySCF, 2 runs (10 atoms): 2,084 to 2,223 s each on 8 vCPUs (AMD EPYC).", "CCSD(T) in a triple-zeta basis, and MP2 in that and a quadruple-zeta one, in PySCF, 2 runs (5 to 6 atoms): 1,696 to 5,439 s each on 16 vCPUs (AMD EPYC).", "CCSD(T) in a triple-zeta basis, and MP2 in that and a quadruple-zeta one, in PySCF, 2 runs (4 to 5 atoms): 41 to 65 s each on 4 vCPUs (AMD EPYC)."]}